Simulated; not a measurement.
{"formula": "K2GdIrO6", "space_group": "Fm-3m", "property": "a calculation that gave no result", "of": {"calculation": "the spins' linear response", "settings": {"transition": "Curie", "functional": "r2SCAN"}}, "method": {"name": "the spins' linear response, for the crystal as relaxed in r²SCAN", "program": "dft"}, "notes": ["The remaining notes are on the crystal's structure and ground state.", "Without a U, r²SCAN can turn an insulating oxide or halide with moments into a metal.", "The magnetic orders were compared without spin–orbit coupling, which is strong on Ir, and can change which is lowest.", "r²SCAN can give a metal moments that are too large, or that the real one lacks, and can choose the wrong order."], "caution": "The crystal's structure or ground state is in some doubt; see the notes after the results.", "structure": {"cell": {"a": 8.302}, "sites": [["K", "8c", 0.25, 0.25, 0.25], ["Gd", "4a", 0, 0, 0], ["Ir", "4b", 0.5, 0.5, 0.5], ["O", "24e", 0.2721, 0, 0]], "relaxed_in": "r²SCAN", "starting_structure": "a guess, made by putting other elements into another crystal's structure, and relaxing or resizing it with learned potentials"}, "ground_state": {"method": "r²SCAN", "program": "dft", "energy_above_hull_meV_per_atom": 0, "magnetic_order": "ferrimagnetic", "kind_of_order_is_decided_in_this_method": false}, "notes_on_the_results": {"notes": ["The calculation in r²SCAN gave no ordering temperature. The response couldn't be completed, as happens where a moment dies on the finer mesh or the state is unstable, so there are no values.", "The remaining notes are on the crystal's structure and ground state.", "The magnetic order is undecided, since the lowest states are too close to rank with confidence."]}, "run_times": {"this_calculation": ["r²SCAN single point with exchange couplings, stopped by an error (10 atoms, 9×9×9 k-mesh, spin-polarised): 6.6 min on 16 vCPUs (Intel Xeon)."]}}